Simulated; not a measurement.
{"reaction": "SiH(CH3)3 + SiF2 → CH3SiH(CH3)SiF2CH3", "what": "Insertion in the gas: SiF2 inserts into the Si–CH3 bond.", "about": "One reaction of two uncharged molecules in the gas. The first is a precursor for atomic layer or chemical vapour deposition, a fragment of one or the product of its earlier exchanges, and the other a co-reactant, etchant, by-product or radical that it may meet. Such reactions run where doses overlap, and are only analogues of those on a surface. The reaction was listed by rule, so the same pair may react faster in another way, and its molecules may never have been made. Each is taken as a monomer, though some, such as BH3 and many of Al's, dimerise. Formulas show which atoms are joined, and no multiple bonds.", "method": {"program": "PySCF 2.15.1, in Gaussian basis sets with density fitting. Elements beyond Kr have scalar-relativistic core potentials, and lighter ones no relativity.", "search": "The learned potential OrbMol-v2 searched each molecule's shapes, conformers and spins. It sought the path from random guesses with the bonds half made, and by drawing the free molecules together, and followed each saddle down on both sides. Isomers of one complex are taken to interconvert freely.", "structures": "The lowest few forms of each molecule and the lowest path's saddles were relaxed in ωB97X-D3(BJ), in def2-TZVP with def2-SVP on C and H. So were that path's intermediates, and the reactants' complex and the deepest one where the potential binds them by over 34 kJ/mol, in one whole spin. That functional also gave the harmonic vibrations (by finite differences), the dipoles, the Mayer bond orders and the Hirshfeld charges, whose free atoms are spherical, spin-restricted Hartree–Fock ones.", "energies": "Single points on those structures in def2-TZVPD, with no counterpoise correction. ωB97M-V is the main method, and each molecule has the spin that is lowest in it. Open shells are unrestricted, and so is a singlet saddle, pair's complex or molecule with a partly filled d shell, where ωB97X-D3(BJ) finds that lower. Those states were tested for stability only in that functional, from which the others start. The d⁰ molecules of Cr, Ru and Os were tested too, unless a doubt says otherwise, but are taken as open shells only where all four functionals prefer that by 8 kJ/mol or more, since exact exchange favours it. Other singlet molecules are restricted and untested. r²SCAN has no exact exchange, and usually puts barriers too low. Spin–orbit coupling is left out, but for the levels of free O, OH and halogen atoms, which are from separate first-order PBE0 runs in our DFT code.", "CCSD(T)": "On restricted Hartree–Fock orbitals with a frozen core, in def2-TZVPP, plus MP2's change on going to def2-QZVPP. It isn't extrapolated to a complete basis. Transition metals' outer s and p shells, and the d shells of Ga to Br and In to I, are correlated in these valence bases with no counterpoise correction, which overbinds their saddles and complexes (by up to 26 kJ/mol, or 39%, in a few tests in MP2).", "thermal_terms": "Ideal gases at 1 bar, of rigid rotors with unscaled harmonic vibrations, each in one conformer. The entropy of modes under about 100 cm⁻¹ is damped by Grimme's formula. All the methods share these terms.", "rates": "Transition-state theory from the free reactants over each saddle, with Eckart's tunnelling. That is in series with their meeting, as hard spheres 5 Å across, and with the products' parting, by detailed balance with such a meeting (or for a single product, with its falling apart at kT/h). They're forward rates, in the limit of high pressure, with any complex in a steady state. An error of 10 kJ/mol changes one eightfold at 300 °C. The shared entropies' error can be tenfold too, and isn't in the spread."}, "known_errors": ["Against measurements on small molecules, ωB97M-V missed three of our five marks. Its reaction enthalpies are off by 7 kJ/mol on average (8%) in 27 cases with no transition metal, which passed, and by 20 (24%) in 14 with one, which missed. Its 16 rates of abstraction are off threefold on average, which passed. Its 12 other rates are off twentyfold, and their changes between like cases by 106%, which missed. The worst are its only two of transition metals: Ti(NMe2)4 with NH3 is ten million times too slow, for no known reason, and Fe(CO)4 with H2, which changes spin, 20,000 times too fast. Its 20 activation energies are off by 7 kJ/mol (42%), which missed. In that order CCSD(T), which lacks that Ti case, is off by 6%, 16%, elevenfold, eightfold and 21%. Four more cases have no calculated rate. Nearly all the rates are of silanes and germanes, and none is of Mo, W, Ru, Rh or Ir, nor of an exchange between centres, a silylation, an addition to an oxo or a transfer of O.", "In 47 random cases with a rate, most of them small, a separate search from other random starts gave one over ten times higher in 1 (2%), by 300,000 times, and over ten times lower in 2.", "DFT refines only the potential's lowest saddle for a stage, unless that fails. "], "molecules": {"SiH(CH3)3": {"spin": "singlet", "reacting_bonds": ["Si–C 1.87 Å, order 1.11"], "charges_e": ["Si +0.36"], "dipole_D": 0.64, "symmetry_number": 3}, "SiF2": {"spin": "singlet", "dipole_D": 1.09, "symmetry_number": 2}, "CH3SiH(CH3)SiF2CH3": {"spin": "singlet", "reacting_bonds": ["Si–Si 2.33 Å, order 0.92", "Si–C 1.85 Å, order 1.14"], "charges_e": ["Si +0.26", "Si +0.41"], "dipole_D": 2.23, "symmetry_number": 1}}, "the_parted_bond_in_the_product": "Si–C 3.58 Å, order 0.00", "reaction_enthalpy_at_298_K_kJ_mol": {"ωB97M-V": -118.7, "PW6B95-D3(BJ)": -134.3, "PBE0-D3(BJ)": -151.3, "r²SCAN-D4": -154.2, "CCSD(T)": -132.9, "range": "35.5 kJ/mol, 26% of their mean size", "signs": "agree"}, "of_which_zero_point_kJ_mol": 6.9, "reaction_entropy_at_298_K_J_mol_K": -148.5, "ωB97M-V_reaction_free_energy_at_1_bar_kJ_mol": {"100 °C": -62.6, "200 °C": -46.8, "300 °C": -31.1, "400 °C": -15.4}, "paths": [{"whole_spin": "singlet", "tries": 128, "path": "The lowest found. A lower one may exist.", "stages": [{"saddle_between": "the reactants' complex and the product, by descents on the potential, whose saddle is like this one", "imaginary_mode_cm-1": "413i", "enthalpy_over_the_free_reactants_at_298_K_kJ_mol": {"ωB97M-V": 135.2, "PW6B95-D3(BJ)": 116.3, "PBE0-D3(BJ)": 104.5, "r²SCAN-D4": 98.1, "CCSD(T)": 132.9, "range": "37.1 kJ/mol, 32% of their mean size", "signs": "agree"}, "of_which_zero_point_kJ_mol": 5.1, "entropy_at_298_K_J_mol_K": -172.3, "parting": ["Si–C 2.25 Å, order 0.49"], "forming": ["Si–Si 2.35 Å, order 0.79", "Si–C 2.11 Å, order 0.67"], "charge_on_the_first_reactants_atoms_e": 0.11, "structure_Å": "C 0.00 0.00 0.00; H 0.06 -0.53 0.97; H -1.06 0.26 -0.17; H 0.32 -0.67 -0.81; Si 1.05 1.54 0.05; H 0.89 2.04 1.46; C 2.90 1.40 -0.16; H 3.15 0.70 -0.97; H 3.36 1.06 0.78; H 3.33 2.38 -0.41; C 0.06 3.52 -0.36; H 0.82 4.08 0.20; H -0.33 4.20 -1.14; H -0.80 3.28 0.29; F 1.31 3.59 -2.82; Si 0.52 2.39 -2.08; F -0.97 2.46 -2.69"}]}], "rates": {"°C": [100, 200, 300, 400], "log10_rate_constant_cm3_per_molecule_and_s": {"ωB97M-V": [-34.4, -30.2, -27.5, -25.6], "PW6B95-D3(BJ)": [-31.7, -28.1, -25.8, -24.1], "PBE0-D3(BJ)": [-30.1, -26.8, -24.7, -23.2], "r²SCAN-D4": [-29.2, -26.1, -24.1, -22.7], "CCSD(T)": [-34.0, -30.0, -27.3, -25.4], "range": [5.2, 4.1, 3.4, 2.9]}, "ωB97M-V_log10_chance_per_collision": [-24.9, -20.9, -18.2, -16.3], "ωB97M-V_limited_at_300_°C_by": "a saddle", "ωB97M-V_tunnelling_factor_at_the_highest_saddle": [1.1, 1.1, 1.0, 1.0]}, "doubts": ["A single product has to lose its energy in collisions, so at a reactor's low pressure the rate can be far lower, or the product may fall apart in another way."], "run_times": ["search over shapes, conformers and spins, with the learned potential OrbMol-v2, 3 runs (3 to 17 atoms): 10 to 24 s each on 4 vCPUs (AMD EPYC, Intel Xeon).", "ωB97X-D3(BJ) relaxations and vibrations, and single points in four functionals, in PySCF, 2 runs (3 to 14 atoms): 40 to 213 s each on 4 vCPUs (AMD EPYC).", "ωB97X-D3(BJ) relaxations and vibrations, and single points in four functionals, in PySCF (17 atoms): 949 s on 8 vCPUs (AMD EPYC).", "search for a reaction's path, with the learned potential OrbMol-v2, 2 runs (17 atoms): 242 to 497 s each on 16 vCPUs (AMD EPYC, Intel Xeon).", "ωB97X-D3(BJ) saddle search and vibrations, and single points in four functionals, in PySCF (17 atoms): 889 s on 8 vCPUs (Intel Xeon).", "CCSD(T) in a triple-zeta basis, and MP2 in that and a quadruple-zeta one, in PySCF, 2 runs (17 atoms): 1,886 to 2,817 s each on 16 vCPUs (AMD EPYC, Intel Xeon).", "CCSD(T) in a triple-zeta basis, and MP2 in that and a quadruple-zeta one, in PySCF (14 atoms): 525 s on 8 vCPUs (Intel Xeon).", "CCSD(T) in a triple-zeta basis, and MP2 in that and a quadruple-zeta one, in PySCF (3 atoms): 43 s on 4 vCPUs (AMD EPYC)."]}